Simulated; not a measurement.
{"series": "The 180° wall on (010), with the tetragonal pattern kept and the polar layers in register, moving so that each oxygen stays within its own tetrahedron of cations, with Gd in place of a cation, with a charge of −1, at (0, 0, 0) of the non-polar parent's cell, in a supercell of 216 sites", "what_changes": "the crystal", "about": "These values are gathered from the members' own records, and the series may have further members that aren't given here. A pair of members is compared in the methods that have both. The methods disagree on it if two put it in opposite orders, each by more than any stated margin, and it's otherwise too close to tell if one is within that margin. Signs are counted likewise. A percentage is null where the mean size is within the margin. Agreement between methods doesn't show that they're right.", "quantities": [{"quantity": "the defect's binding energy to the wall, in eV", "methods_and_checks": ["Plane-wave PAW DFT at 0 K in the DFT code. The structures are r²SCAN+rVV10's, and the other methods are single points on those, scaled to their own lattices. No measured binding energy was found. In cells of 1.5 to 2.25 times the area, those of 54 cases in wurtzites changed on average by 7% of their mean size (one more took another form), three in PbTiO₃ by 27% and nine in HfO₂ by 23%."], "members": [{"member": "HfO₂", "r²SCAN+rVV10": 0.066, "r²SCAN": 0.056, "PBEsol": 0.055, "LDA": 0.076, "HSE06": 0.048}, {"member": "Hf₀.₅Zr₀.₅O₂ (ordered, in planes that alternate along c)", "note": "At its lowest place the wall is partway through a step. Holding it there costs more for a larger area, so the binding depends on the defects' spacing.", "r²SCAN+rVV10": 0.146, "r²SCAN": 0.093, "PBEsol": 0.164, "LDA": 0.29, "HSE06": 0.124}], "agreement": {"margin": 0.02, "all methods": {"on_each_member's_sign": {"agree": 2, "disagree": 0}, "on_each_pair's_order": {"agree": 1, "disagree": 0}}, "r²SCAN against r²SCAN+rVV10": {"on_each_member's_sign": {"agree": 2, "disagree": 0}, "on_each_pair's_order": {"agree": 1, "disagree": 0}, "mean_difference": -0.0315, "mean_absolute_difference_as_percent_of_the_mean_size": 29.7, "mean_absolute_difference_in_changes_between_members_as_percent_of_their_mean_size": 53.7}, "PBEsol against r²SCAN+rVV10": {"on_each_member's_sign": {"agree": 2, "disagree": 0}, "on_each_pair's_order": {"agree": 1, "disagree": 0}, "mean_difference": 0.0035, "mean_absolute_difference_as_percent_of_the_mean_size": 13.7, "mean_absolute_difference_in_changes_between_members_as_percent_of_their_mean_size": 36.3}, "LDA against r²SCAN+rVV10": {"on_each_member's_sign": {"agree": 2, "disagree": 0}, "on_each_pair's_order": {"agree": 1, "disagree": 0}, "mean_difference": 0.077, "mean_absolute_difference_as_percent_of_the_mean_size": 72.6, "mean_absolute_difference_in_changes_between_members_as_percent_of_their_mean_size": 167.5}, "HSE06 against r²SCAN+rVV10": {"on_each_member's_sign": {"agree": 2, "disagree": 0}, "on_each_pair's_order": {"agree": 1, "disagree": 0}, "mean_difference": -0.02, "mean_absolute_difference_as_percent_of_the_mean_size": 18.9, "mean_absolute_difference_in_changes_between_members_as_percent_of_their_mean_size": 5.0}}}, {"quantity": "the highest climb to pass the defect, in the harder direction, less the clean wall's barrier, in eV", "methods_and_checks": ["Plane-wave PAW DFT at 0 K in the DFT code. The structures are r²SCAN+rVV10's, and the other methods are single points on those, scaled to their own lattices. These barriers are for a periodic cell, and none has been checked against a measurement. In AlN eight defects' effects on one changed by 100% of their mean size, on average, in a cell of twice the area."], "members": [{"member": "HfO₂", "note": "The LDA's value may leave out a well halfway through the step.", "r²SCAN+rVV10": 0.256, "r²SCAN": 0.211, "PBEsol": 0.237, "LDA": 0.306, "HSE06": 0.193}, {"member": "Hf₀.₅Zr₀.₅O₂ (ordered, in planes that alternate along c)", "note": "At its lowest place the wall is partway through a step. Holding it there costs more for a larger area, so the binding depends on the defects' spacing. The LDA's value may leave out a well halfway through the step.", "r²SCAN+rVV10": 0.342, "r²SCAN": 0.257, "PBEsol": 0.353, "LDA": 0.523, "HSE06": 0.277}], "agreement": {"margin": 0.02, "all methods": {"on_each_member's_sign": {"agree": 2, "disagree": 0}, "on_each_pair's_order": {"agree": 1, "disagree": 0}}, "r²SCAN against r²SCAN+rVV10": {"on_each_member's_sign": {"agree": 2, "disagree": 0}, "on_each_pair's_order": {"agree": 1, "disagree": 0}, "mean_difference": -0.065, "mean_absolute_difference_as_percent_of_the_mean_size": 21.7, "mean_absolute_difference_in_changes_between_members_as_percent_of_their_mean_size": 46.5}, "PBEsol against r²SCAN+rVV10": {"on_each_member's_sign": {"agree": 2, "disagree": 0}, "on_each_pair's_order": {"agree": 1, "disagree": 0}, "mean_difference": -0.004, "mean_absolute_difference_as_percent_of_the_mean_size": 5.0, "mean_absolute_difference_in_changes_between_members_as_percent_of_their_mean_size": 34.9}, "LDA against r²SCAN+rVV10": {"on_each_member's_sign": {"agree": 2, "disagree": 0}, "on_each_pair's_order": {"agree": 1, "disagree": 0}, "mean_difference": 0.115, "mean_absolute_difference_as_percent_of_the_mean_size": 38.6, "mean_absolute_difference_in_changes_between_members_as_percent_of_their_mean_size": 152.3}, "HSE06 against r²SCAN+rVV10": {"on_each_member's_sign": {"agree": 2, "disagree": 0}, "on_each_pair's_order": {"agree": 1, "disagree": 0}, "mean_difference": -0.064, "mean_absolute_difference_as_percent_of_the_mean_size": 21.4, "mean_absolute_difference_in_changes_between_members_as_percent_of_their_mean_size": 2.3}}}]}